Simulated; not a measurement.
{"series": "Diffusion of Ag along the Σ5 (210)[001] symmetric tilt boundary of metals", "what_changes": "the host", "about": "These values are gathered from the members' own records, and the series may have further members that aren't given here. A pair of members is compared in the methods that have both. The methods disagree on it if two put it in opposite orders, each by more than any stated margin, and it's otherwise too close to tell if one is within that margin. Signs are counted likewise. A percentage is null where the mean size is within the margin. Agreement between methods doesn't show that they're right.", "quantities": [{"quantity": "activation energy in the easiest direction, in eV", "methods_and_checks": [{"for": ["Ni (fcc)"], "about": "Each activation energy counts from the lowest state in its own cell, so a boundary that binds the mover can have a higher one than the crystal and still carry more. H, B, C, N and O were made to travel only as interstitials. This sort missed its lab check, of activation energies in metals. Differences between guests in one metal were off by 0.41 eV, or 148% of their measured size. Differences between metals' self-diffusion were off by 0.50 eV, or 54% of their measured size. Most guests' measurements are of the triple product, which includes segregation, and were compared with the route's top over the guest in the perfect crystal. The median of three of our higher-energy boundaries stood for a polycrystal. Each was taken in its easiest direction, though a real polycrystal needs the harder ones too."}, {"for": ["Cu (fcc)", "Mo (bcc)", "Rh (fcc)", "Ir (fcc)"], "about": "r²SCAN forms and saddles in the DFT code, from a learned potential's search, with the other methods as single points on those structures, scaled to their own lattices. They're at 0 K, with one defect in a small periodic cell. Each activation energy counts from the lowest state in its own cell, so a boundary that binds the mover can have a higher one than the crystal and still carry more. H, B, C, N and O were made to travel only as interstitials. This sort missed its lab check, of activation energies in metals. Differences between guests in one metal were off by 0.41 eV, or 148% of their measured size. Differences between metals' self-diffusion were off by 0.50 eV, or 54% of their measured size. Most guests' measurements are of the triple product, which includes segregation, and were compared with the route's top over the guest in the perfect crystal. The median of three of our higher-energy boundaries stood for a polycrystal. Each was taken in its easiest direction, though a real polycrystal needs the harder ones too."}], "members": [{"member": "Ni (fcc)"}, {"member": "Cu (fcc)", "r²SCAN": 1.22, "PBEsol": 1.26, "RPBE": 1.02}, {"member": "Mo (bcc)", "note": "For Ag in place of Mo, with one Mo vacancy, at the boundary: in this narrow cell it can travel through its periodic image, by a closed row of displaced atoms or by leaving a part of itself behind, which is no lone defect's route. Such forms, and the hops whose proposed paths do so, were set aside. For Ag as an interstitial, or on a site beside an interstitial Mo atom, at the boundary: in this narrow cell it can travel through its periodic image, by a closed row of displaced atoms or by leaving a part of itself behind, which is no lone defect's route. Such forms, and the hops whose proposed paths do so, were set aside. ", "r²SCAN": 2.6, "PBEsol": 2.59, "RPBE": 2.51}, {"member": "Rh (fcc)", "r²SCAN": 2.57, "PBEsol": 2.71, "RPBE": 2.35}, {"member": "Ir (fcc)", "r²SCAN": 3.14, "PBEsol": 3.45, "RPBE": 2.91}]}, {"quantity": "segregation energy of the lowest state, in eV (negative where it's bound)", "methods_and_checks": [{"for": ["Ni (fcc)"], "about": "Each activation energy counts from the lowest state in its own cell, so a boundary that binds the mover can have a higher one than the crystal and still carry more. H, B, C, N and O were made to travel only as interstitials. This sort missed its lab check, of activation energies in metals. Differences between guests in one metal were off by 0.41 eV, or 148% of their measured size. Differences between metals' self-diffusion were off by 0.50 eV, or 54% of their measured size. Most guests' measurements are of the triple product, which includes segregation, and were compared with the route's top over the guest in the perfect crystal. The median of three of our higher-energy boundaries stood for a polycrystal. Each was taken in its easiest direction, though a real polycrystal needs the harder ones too."}, {"for": ["Cu (fcc)", "Mo (bcc)", "Rh (fcc)", "Ir (fcc)"], "about": "r²SCAN forms and saddles in the DFT code, from a learned potential's search, with the other methods as single points on those structures, scaled to their own lattices. They're at 0 K, with one defect in a small periodic cell. Each activation energy counts from the lowest state in its own cell, so a boundary that binds the mover can have a higher one than the crystal and still carry more. H, B, C, N and O were made to travel only as interstitials. This sort missed its lab check, of activation energies in metals. Differences between guests in one metal were off by 0.41 eV, or 148% of their measured size. Differences between metals' self-diffusion were off by 0.50 eV, or 54% of their measured size. Most guests' measurements are of the triple product, which includes segregation, and were compared with the route's top over the guest in the perfect crystal. The median of three of our higher-energy boundaries stood for a polycrystal. Each was taken in its easiest direction, though a real polycrystal needs the harder ones too."}], "members": [{"member": "Ni (fcc)"}, {"member": "Cu (fcc)", "r²SCAN": -0.59, "PBEsol": -0.56, "RPBE": -0.49}, {"member": "Mo (bcc)", "note": "For Ag in place of Mo, with one Mo vacancy, at the boundary: in this narrow cell it can travel through its periodic image, by a closed row of displaced atoms or by leaving a part of itself behind, which is no lone defect's route. Such forms, and the hops whose proposed paths do so, were set aside. For Ag as an interstitial, or on a site beside an interstitial Mo atom, at the boundary: in this narrow cell it can travel through its periodic image, by a closed row of displaced atoms or by leaving a part of itself behind, which is no lone defect's route. Such forms, and the hops whose proposed paths do so, were set aside. ", "r²SCAN": -1.2, "PBEsol": -1.08, "RPBE": -1.14}, {"member": "Rh (fcc)", "r²SCAN": -0.81, "PBEsol": -0.79, "RPBE": -0.78}, {"member": "Ir (fcc)", "r²SCAN": -1.03, "PBEsol": -0.98, "RPBE": -1.02}]}, {"quantity": "activation energy in the easiest direction less the perfect crystal's, in eV", "methods_and_checks": [{"for": ["Ni (fcc)"], "about": "Each activation energy counts from the lowest state in its own cell, so a boundary that binds the mover can have a higher one than the crystal and still carry more. H, B, C, N and O were made to travel only as interstitials. This sort missed its lab check, of activation energies in metals. Differences between guests in one metal were off by 0.41 eV, or 148% of their measured size. Differences between metals' self-diffusion were off by 0.50 eV, or 54% of their measured size. Most guests' measurements are of the triple product, which includes segregation, and were compared with the route's top over the guest in the perfect crystal. The median of three of our higher-energy boundaries stood for a polycrystal. Each was taken in its easiest direction, though a real polycrystal needs the harder ones too."}, {"for": ["Cu (fcc)", "Mo (bcc)", "Rh (fcc)", "Ir (fcc)"], "about": "r²SCAN forms and saddles in the DFT code, from a learned potential's search, with the other methods as single points on those structures, scaled to their own lattices. They're at 0 K, with one defect in a small periodic cell. Each activation energy counts from the lowest state in its own cell, so a boundary that binds the mover can have a higher one than the crystal and still carry more. H, B, C, N and O were made to travel only as interstitials. This sort missed its lab check, of activation energies in metals. Differences between guests in one metal were off by 0.41 eV, or 148% of their measured size. Differences between metals' self-diffusion were off by 0.50 eV, or 54% of their measured size. Most guests' measurements are of the triple product, which includes segregation, and were compared with the route's top over the guest in the perfect crystal. The median of three of our higher-energy boundaries stood for a polycrystal. Each was taken in its easiest direction, though a real polycrystal needs the harder ones too."}], "members": [{"member": "Ni (fcc)"}, {"member": "Cu (fcc)", "r²SCAN": -0.58, "PBEsol": -0.66, "RPBE": -0.54}, {"member": "Mo (bcc)", "note": "For Ag in place of Mo, with one Mo vacancy, at the boundary: in this narrow cell it can travel through its periodic image, by a closed row of displaced atoms or by leaving a part of itself behind, which is no lone defect's route. Such forms, and the hops whose proposed paths do so, were set aside. For Ag as an interstitial, or on a site beside an interstitial Mo atom, at the boundary: in this narrow cell it can travel through its periodic image, by a closed row of displaced atoms or by leaving a part of itself behind, which is no lone defect's route. Such forms, and the hops whose proposed paths do so, were set aside. ", "r²SCAN": -1.36, "PBEsol": -1.2, "RPBE": -1.02}, {"member": "Rh (fcc)", "r²SCAN": -0.89, "PBEsol": -1.11, "RPBE": -0.85}, {"member": "Ir (fcc)", "r²SCAN": -0.9, "PBEsol": -0.96, "RPBE": -0.86}]}, {"quantity": "activation energy of that mover's dilute flux in the easiest direction less the perfect crystal's, in eV (with the segregation energy counted)", "methods_and_checks": [{"for": ["Ni (fcc)"], "about": "Each activation energy counts from the lowest state in its own cell, so a boundary that binds the mover can have a higher one than the crystal and still carry more. H, B, C, N and O were made to travel only as interstitials. This sort missed its lab check, of activation energies in metals. Differences between guests in one metal were off by 0.41 eV, or 148% of their measured size. Differences between metals' self-diffusion were off by 0.50 eV, or 54% of their measured size. Most guests' measurements are of the triple product, which includes segregation, and were compared with the route's top over the guest in the perfect crystal. The median of three of our higher-energy boundaries stood for a polycrystal. Each was taken in its easiest direction, though a real polycrystal needs the harder ones too."}, {"for": ["Cu (fcc)", "Mo (bcc)", "Rh (fcc)", "Ir (fcc)"], "about": "r²SCAN forms and saddles in the DFT code, from a learned potential's search, with the other methods as single points on those structures, scaled to their own lattices. They're at 0 K, with one defect in a small periodic cell. Each activation energy counts from the lowest state in its own cell, so a boundary that binds the mover can have a higher one than the crystal and still carry more. H, B, C, N and O were made to travel only as interstitials. This sort missed its lab check, of activation energies in metals. Differences between guests in one metal were off by 0.41 eV, or 148% of their measured size. Differences between metals' self-diffusion were off by 0.50 eV, or 54% of their measured size. Most guests' measurements are of the triple product, which includes segregation, and were compared with the route's top over the guest in the perfect crystal. The median of three of our higher-energy boundaries stood for a polycrystal. Each was taken in its easiest direction, though a real polycrystal needs the harder ones too."}], "members": [{"member": "Ni (fcc)"}, {"member": "Cu (fcc)", "r²SCAN": -1.17, "PBEsol": -1.22, "RPBE": -1.03}, {"member": "Mo (bcc)", "note": "For Ag in place of Mo, with one Mo vacancy, at the boundary: in this narrow cell it can travel through its periodic image, by a closed row of displaced atoms or by leaving a part of itself behind, which is no lone defect's route. Such forms, and the hops whose proposed paths do so, were set aside. For Ag as an interstitial, or on a site beside an interstitial Mo atom, at the boundary: in this narrow cell it can travel through its periodic image, by a closed row of displaced atoms or by leaving a part of itself behind, which is no lone defect's route. Such forms, and the hops whose proposed paths do so, were set aside. ", "r²SCAN": -2.55, "PBEsol": -2.28, "RPBE": -2.16}, {"member": "Rh (fcc)", "r²SCAN": -1.69, "PBEsol": -1.9, "RPBE": -1.63}, {"member": "Ir (fcc)", "r²SCAN": -1.93, "PBEsol": -1.94, "RPBE": -1.89}]}]}